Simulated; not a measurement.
{"series": "Adsorption of the compounds MH3 on bare C54-TiSi₂(001)", "what_changes": "the central atom M", "about": "These values are gathered from the members' own records, and the series may have further members that aren't given here. A pair of members is compared in the methods that have both. The methods disagree on it if two put it in opposite orders, each by more than any stated margin, and it's otherwise too close to tell if one is within that margin. Signs are counted likewise. A percentage is null where the mean size is within the margin. Agreement between methods doesn't show that they're right.", "quantities": [{"quantity": "adsorption energy, in eV", "methods_and_checks": ["Plane-wave PAW DFT, with one adsorbate in a periodic slab's cell. A learned potential proposed the poses, r²SCAN+rVV10 relaxed the best, and the other functionals took its lowest structure, which they relaxed again on metals and left as it was elsewhere, so another form may be lower in them. Each value is for the lowest structure found in which the adsorbate stays whole, counted from the clean slab and the free adsorbate, and is negative for binding. A member that reacted in every start, or in effect in its lowest structure, is missing. Reactions weren't searched for and no barrier was calculated, so a member with no remark on a lower product may be only metastable too. Members can also differ in their cell, as each one's coverage shows, and unlike surfaces in their slab's thickness and in how fully they're ended."], "members": [{"member": "BH3", "note": "0.6 per nm²; B bonded to the surface's Si at 2.01 Å, with 2 Si–Si and 3 Si–Ti bonds of the slab opened; counted from a metastable form of the clean slab; counted from the monomer, though its vapour can be largely dimers; its class is unchecked against measurements; its own record has a doubt", "r²SCAN+rVV10": -2.29, "rev-vdW-DF2": -2.1, "optB88-vdW": -2.18, "RPBE": -1.7}, {"member": "PH3", "note": "0.6 per nm²; P bonded to the surface's Ti at 2.58 Å; counted from a metastable form of the clean slab; the search also met a lower product of a reaction, at -1.46 eV in r²SCAN+rVV10; its class is unchecked against measurements", "r²SCAN+rVV10": -1.13, "rev-vdW-DF2": -1.09, "optB88-vdW": -1.12, "RPBE": -0.61}, {"member": "AsH3", "note": "0.6 per nm²; As bonded to the surface's Ti at 2.68 Å; counted from a metastable form of the clean slab; the search also met a lower product of a reaction, at -1.38 eV in r²SCAN+rVV10; its class is unchecked against measurements", "r²SCAN+rVV10": -0.96, "rev-vdW-DF2": -0.91, "optB88-vdW": -0.93, "RPBE": -0.44}], "agreement": {"margin": 0.05, "all methods": {"on_each_member's_sign": {"agree": 3, "disagree": 0}, "on_each_pair's_order": {"agree": 3, "disagree": 0}}, "rev-vdW-DF2 against r²SCAN+rVV10": {"on_each_member's_sign": {"agree": 3, "disagree": 0}, "on_each_pair's_order": {"agree": 3, "disagree": 0}, "mean_difference": 0.0933, "mean_absolute_difference_as_percent_of_the_mean_size": 6.4, "mean_absolute_difference_in_changes_between_members_as_percent_of_their_mean_size": 11.3}, "optB88-vdW against r²SCAN+rVV10": {"on_each_member's_sign": {"agree": 3, "disagree": 0}, "on_each_pair's_order": {"agree": 3, "disagree": 0}, "mean_difference": 0.05, "mean_absolute_difference_as_percent_of_the_mean_size": 3.4, "mean_absolute_difference_in_changes_between_members_as_percent_of_their_mean_size": 7.5}, "RPBE against r²SCAN+rVV10": {"on_each_member's_sign": {"agree": 3, "disagree": 0}, "on_each_pair's_order": {"agree": 3, "disagree": 0}, "mean_difference": 0.543, "mean_absolute_difference_as_percent_of_the_mean_size": 37.2, "mean_absolute_difference_in_changes_between_members_as_percent_of_their_mean_size": 5.3}}}]}